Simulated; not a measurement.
{"step": "Ru(acac)* + H* → Ru* + Hacac*", "abbreviations": {"Hacac": "acetylacetone (enol), C5H8O2", "acac": "acetylacetonate, C5H7O2"}, "face": "Ru(0001)", "method": "r²SCAN+rVV10 single points in two plane-wave PAW programs, our DFT code and VASP 6.6.1 (at 600 eV, mostly on its GW or hard potentials, with real-space projectors and from a rough start in RPBE), on a saddle and the minima on its two sides, as rev-vdW-DF2 made them from a learned potential's path. They share the slab of 64 atoms, the k-mesh and the smearing. Both values are without spin, so that they can be compared. rev-vdW-DF2 found no moment at the saddle, though r²SCAN may have a lower, magnetic state. The minima needn't be the lowest states of the reactants and products, and a star marks what is adsorbed. This tests the programs, and says nothing of the functional's own error.", "bonded": {"before": "Ru to 3 Ru; C to 1 Ru (×3); O to 1 Ru; O to 2 Ru; H to 3 Ru", "top": "Ru to 3 Ru; O to 1 Ru; C to 1 Ru", "after": "Ru to 3 Ru; O to 1 Ru; C to 1 Ru"}, "top_above_the_minimum_before_it_eV": {"our DFT code": 1.462, "VASP": 1.47, "difference": "0.008 eV, 0.5% of their mean size"}, "top_above_the_minimum_after_it_eV": {"our DFT code": 0.253, "VASP": 0.253, "difference": "0.000 eV, 0.0% of their mean size"}, "run_times": ["r²SCAN+rVV10 single point on a slab in our DFT code, with a search for lower electronic states, 3 runs (80 atoms): 229 to 305 s each on 16 vCPUs (AMD EPYC)."]}